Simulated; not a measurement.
{"formula": "Ba3Ni4Ge4", "space_group": "Immm", "property": "orbital make-up of the electronic states", "method": {"name": "r²SCAN, with Löwdin's projections of the states", "program": "our DFT code", "known_error": "In our tests on 61 crystals, our DFT code and VASP agreed within 0.05 eV on a centre and 1 point on a share nine times in ten, but another choice of orbitals often changes a share by 10 to 60% of itself, and typically moves a centre by 0.1 eV, or by 0.3 for an early metal's d and 0.7 for a metal's p."}, "notes": ["Our DFT code projects the states on free atoms' orbitals, made orthogonal by Löwdin's method, and our own script averages over energy, so counts and shares are approximate.", "A shell's centre is the mean energy of the middle 80% of its filled states, over all its element's atoms, and its marks are the means around their 10% and 90% points. Its count includes its share of the bonds, so a formally empty shell has one too.", "Energies are from the Fermi level, and states are counted down to −12 eV, or −17 for Ba 5p, Ge 4s and Ge 4p. A shell may have gaps between its marks, so its centre is a mean and needn't be a level. Weight in a distant band can pull a mark far out, and the centre too.", "Densities of states are of both spins, and are converged to about 5%, except beside narrow peaks and in dips. Those at the Fermi level are averaged over about 0.1 eV, so beside a steep edge they take in its tail.", "The rest of the states lies in shells that aren't named, such as most elements' outer s, or in no orbital, as between the atoms. Most metals' empty p shells aren't projected on, so their neighbours' counts and shares take in part of that weight.", "The empty d shell of Ba is projected on for the shares, and not for the counts.", "The d shell of Ba is wide enough to take in part of the neighbours' states, so its weight at the Fermi level can be too high.", "These states are calculated without spin–orbit coupling, which would split Ba 5p."], "structure": {"cell": {"a": 4.255, "b": 4.624, "c": 24.258}, "sites": [["Ba", "2a", 0, 0, 0], ["Ba", "4j", 0.5, 0, 0.1489], ["Ni", "4i", 0, 0, 0.2482], ["Ni", "4j", 0.5, 0, 0.3968], ["Ge", "4i", 0, 0, 0.4477], ["Ge", "4j", 0.5, 0, 0.2936]], "relaxed_in": "r²SCAN", "starting_structure": "a guess, made by putting other elements into a known structure and scaling its cell"}, "values": {"filled_shells": {"Ba 5p": {"electrons_per_atom": 6.0, "centre_eV": -13.27, "lower_mark_eV": -13.6, "upper_mark_eV": -12.0}, "Ni 3d": {"electrons_per_atom": 9.0, "centre_eV": -1.61, "lower_mark_eV": -2.7, "upper_mark_eV": -0.8}, "Ge 4s": {"electrons_per_atom": 1.6, "centre_eV": -8.47, "lower_mark_eV": -10.0, "upper_mark_eV": -5.0}, "Ge 4p": {"electrons_per_atom": 3.4, "centre_eV": -2.52, "lower_mark_eV": -5.7, "upper_mark_eV": -0.5}}, "states_at_the_fermi_level_per_eV_per_atom": 0.65, "mean_states_per_eV_per_atom_in_ranges_from_the_fermi_level": {"−1.5 to 0 eV": 1.32, "−0.3 to 0 eV": 0.63, "0 to 0.3 eV": 0.75, "0 to 1.5 eV": 0.52}, "shares_at_the_fermi_level_percent": {"Ni 3d": 37, "Ge 4p": 35, "Ba 5d": 20, "Ge 4s": 2, "the rest": 7}, "states_at_the_fermi_level_per_eV_per_atom_of_its_element": {"Ba 5d": 0.48, "Ni 3d": 0.65, "Ge 4s": 0.029, "Ge 4p": 0.62}}, "ground_state": {"method": "r²SCAN", "program": "our DFT code", "energy_above_hull_meV_per_atom": 159, "magnetic_order": "none"}, "notes_on_the_results": {"notes": ["Within 1.5 eV of the Fermi level the density of states, per eV and atom and averaged over about 0.1 eV, is highest (3.24) at −1.35 eV. It stays above half of that from −1.83 to −1.12 eV, which reaches beyond those 1.5 eV. Within 1.5 eV of the Fermi level it is lowest (0.40) at +1.40 eV."]}, "run_times": {"this_property": ["Our DFT code, r²SCAN single point with density of states, 2 runs (11 atoms, 9×9×9 k-mesh, 16×16×16 k-mesh for the density of states): 65 to 86 s each on 16 vCPUs.", "Of these, the runs added for the analysis of the shells (methods run: r²SCAN) used 17 vCPU-minutes.", "Of these, the runs added for the analysis of the Fermi level (methods run: r²SCAN) used 23 vCPU-minutes.", "A calculation may also rest on runs that weren't added for it."]}}